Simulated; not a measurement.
{"material": "Fm-3m SnTe(100) on Ia-3 In₂O₃(100)", "family": "junctions of semiconductors and insulators", "design": {"substrate": "In2O3", "film": "SnTe", "fit": 1}, "method": "One abrupt interface between two stoichiometric slabs in vacuum, at 0 K, with the film strained to the substrate. Indices are on the axes of each space group's standard setting. Each crystal was relaxed beforehand in r²SCAN+rVV10 in VASP. The learned potential PET-MAD ranked its faces and endings, and with D3 chose the arrangement, and but for magnetic metals and some other magnets set the film's thinning and inner displacements and each slab's far face, which DFT holds as they are. r²SCAN+rVV10 in our DFT code (PAW, 480 eV, dipole correction) relaxed up to 6 Å on each side of the interface, and the same atoms of each slab alone, for up to three pairs of endings. The values are those of the pair with the highest work of separation less the cost of its two cuts, which is the potential's less what the bare slabs gain in DFT. That pair's bare substrate is then looked up in a table, made once beforehand, of the slabs that this library's calculations relaxed for the same cut of that face. The lowest in the same cell and on the same k-mesh is taken, unless one on another mesh, or in a smaller cell that tiles this one, is clearly lower. Any with more paired anions is passed over. The table's slab is run as it stands, in this cell and on this k-mesh, and here it's 0.41 J/m² lower than the search's own. So the work of separation, the substrate's bare levels and the dipole are that slab's. The bare film is the search's own, and may not be its lowest. The field that carries the joined cell's band edges to the interface is still fitted with the search's own slab. Band edges are those of the unstrained bulk crystals in HSE06, plus any spin–orbit shift, lined up by the atoms' potentials in each slab's middle, and followed to the interface along any field there. The spin–orbit shifts of SnTe are HSE06's own, on that build. They're how far the whole zone's edges move, against the mean potential, when the coupling is turned on. The spin–orbit shifts of In₂O₃ are from r²SCAN in VASP.", "check_against_measurements": {"summary": "The valence offsets were compared with published measurements on 103 pairs, whatever face was measured, and the conduction offsets on 40, many of them derived from measured gaps. They were 0.91 and 0.93 eV off (root mean square). Half of the valence offsets were within 0.38 eV, but 19 missed by over 1 eV, and the worst by 3.9 eV. Sorted afterwards, those with a face that is said to be made neutral by a partly filled plane, or with a warning of a field, did no better than predicting no change, and those with a gap of over 6 eV were about 1.2 eV off. The work and the dipole are unchecked. About a fifth of the library was added after this comparison: most of its magnets, ordered alloys and semimetals, every crystal of over 24 atoms, and those with Pr, Nd or a noble gas.", "properties": {"valence offset": {"bar": "missed, with a mean error in a change of 0.92 eV, against a bar of 0.35 and 1.76 for predicting no change", "least_change_taken_as_resolved": "0.95 eV"}, "conduction offset": {"bar": "missed, with a mean error in a change of 0.70 eV, against a bar of 0.35 and 1.42 for predicting no change", "least_change_taken_as_resolved": "0.95 eV"}}}, "known_limit": "Our DFT code often warns that a k-mesh, which is shifted off Γ, lacks the crystal's symmetry. For 107 bulk crystals with that warning, the HSE06 gaps were within 0.1 eV of VASP's. Its effect on the slabs is untested.", "warnings": ["Only those faces of In₂O₃ that have small cells were tried, so it may have one of lower energy.", "Nothing tests how far the two crystals would react in time, or whether this interface could be grown. Other faces, endings or oxygen contents can give very different values."], "caution": "Some of these results are doubtful; see the notes after them.", "substrate": {"formula": "In2O3", "space_group": "Ia-3", "lattice_lengths_A": [10.15, 10.15, 10.15], "face": "(100)", "cells_in_the_ending": 1, "outer_planes_before_relaxing": "O, In₂ at 1.2 Å, In₂ at 1.5 Å, O₇ at 2.4 Å (the cut goes through a plane of O₈, and leaves it partly filled, with O)", "on_the_relaxed_bare_face": "each element's outermost atom lies at a depth of 0.0 Å for O and 1.2 Å for In", "hse06_gap_eV": 2.6, "r2scan_rvv10_gap_without_spin_orbit_coupling_eV": 1.61, "spin_orbit_coupling_included": true, "bare_ionisation_energy_eV": 8.24, "bare_electron_affinity_eV": 5.64}, "film": {"formula": "SnTe", "space_group": "Fm-3m", "lattice_lengths_A": [6.337, 6.337, 6.337], "face": "(100)", "cells_in_the_ending": 1, "outer_planes_before_relaxing": "SnTe, SnTe at 3.2 Å", "on_the_relaxed_bare_face": "each element's outermost atom lies at a depth of 0.0 Å for Te and 0.1 Å for Sn", "note": "The lattice lengths are the unstrained crystal's, and the bare levels the strained film's.", "hse06_gap_eV": null, "r2scan_rvv10_gap_without_spin_orbit_coupling_eV": 0.06, "spin_orbit_coupling_included": true, "bare_ionisation_energy_eV": null, "bare_electron_affinity_eV": null}, "fit": "5 cells of SnTe(100) on 1 of In₂O₃(100), with [031] along [001], in 103.0 Å² and 230 atoms; the film is strained by +1.3% and +1.3% in the plane and +0.0% along its normal", "values": {"valence_offset_eV": null, "conduction_offset_eV": null, "work_of_separation_J_per_m2": 0.96, "shortest_distance_across_A": 2.0, "interface_dipole_eV": -0.7, "alignment": null}, "standard_errors": {"valence_offset_eV": null, "conduction_offset_eV": null, "interface_dipole_eV": 0.2}, "definitions": {"valence_offset_eV": "The film's valence edge less the substrate's.", "conduction_offset_eV": "The film's conduction edge less the substrate's.", "work_of_separation_J_per_m2": "The energy to part the interface into two relaxed slabs, with the film still strained.", "shortest_distance_across_A": "The shortest distance between an atom of the substrate and one of the film.", "interface_dipole_eV": "How far joining raises the film's levels against the substrate's, from where a common vacuum level puts them.", "standard_errors": "Rough allowances for tied endings, a field in a slab, charge in r²SCAN's bands or a semimetal's gap on the k-mesh. They aren't statistical, and leave out the method's own error."}, "search": ["the learned potential PET-MAD, with D3's dispersion, relaxed 32 placings of 2 pairs of endings, and has a work of separation of 1.45 J/m² for this one, against its own bare slabs", "In₂O₃ ends, before relaxing and in one cell of its face, in O, In₂ at 1.2 Å, In₂ at 1.5 Å, O₇ at 2.4 Å (the cut goes through a plane of O₈, and leaves it partly filled, with O)", "SnTe ends, before relaxing and in one cell of its face, in SnTe, SnTe at 3.2 Å"], "other_endings": null, "bonding": "shortest distance across 2.00 Å (Sn–O, the film's atom first); contacts within 1.17 times their covalent radii and 0.7 Å of both atoms' shortest: Sn–O 5.8 per nm² at 2.00–2.25 Å, Te–In 2.9 per nm² at 2.78–3.03 Å, Sn–In 1.9 per nm² at 2.91–3.25 Å", "structure": {"cell_A": [[10.15, 0.0, 0.0], [0.0, 10.15, 0.0], [0.0, 0.0, 56.0]], "symbols": "O In In In In O O O O O O O O O O O In In In In In In In In O O O O O O O O O O O O In In In In In In In In O O O O O O O O O O O O In In In In In In In In O O O O O O O O O O O O In In In In In In In In O O O O O O O O O O O O In In In In In In In In O O O O O O O O O O O O In In In In In In In In O O O O O O O O O O O O In In In In In In In In O O O O O O O O O O O In In In In O Sn Te Sn Te Sn Te Sn Te Sn Te Sn Te Sn Te Sn Te Sn Te Sn Te Sn Te Sn Te Sn Te Sn Te Sn Te Sn Te Sn Te Sn Te Sn Te Sn Te Sn Te Sn Te Sn Te Sn Te Sn Te Sn Te Sn Te Sn Te Sn Te Sn Te Sn Te Sn Te Sn Te Sn Te Sn Te", "substrate_atoms": 160, "positions_from_the_learned_potential_A": [[9.06, 6.18, 6.74], [4.91, 7.55, 8.27], [9.81, 7.58, 7.95], [2.46, 0.05, 8.48], [8.01, 5.12, 8.16], [1.59, 8.31, 8.4], [9.25, 3.57, 8.96], [6.76, 7.0, 8.5], [3.76, 1.6, 8.85], [3.71, 6.11, 9.05], [8.89, 9.05, 9.04], [6.85, 0.97, 9.04], [6.5, 4.15, 9.23], [1.1, 1.17, 9.49], [9.12, 6.37, 9.62], [4.01, 9.01, 9.35], [7.69, 7.78, 10.35], [7.72, 2.53, 10.07], [2.57, 2.4, 10.41], [2.56, 7.49, 10.3], [5.23, 0.53, 10.18], [10.04, 4.73, 10.49], [10.08, 9.92, 10.47], [5.19, 5.23, 10.38], [9.01, 1.28, 11.36], [3.97, 3.8, 11.29], [6.16, 8.99, 11.26], [1.17, 6.22, 11.3], [3.58, 1.02, 11.66], [1.59, 8.98, 11.55], [6.66, 6.25, 11.6], [8.54, 3.94, 11.73], [3.91, 6.59, 11.75], [6.3, 1.67, 11.73], [8.94, 8.68, 11.88], [1.24, 3.5, 11.66], [2.58, 5.07, 12.54], [7.54, 0.09, 12.53], [9.78, 2.54, 12.88], [0.34, 7.61, 12.87], [5.43, 7.64, 12.83], [4.77, 2.49, 12.88], [7.59, 5.09, 13.2], [2.55, 10.12, 13.19], [6.28, 3.51, 13.96], [3.87, 8.58, 13.96], [1.2, 1.57, 13.96], [8.95, 6.64, 13.96], [6.64, 9.04, 14.05], [8.58, 1.11, 14.05], [3.51, 3.96, 14.05], [1.57, 6.19, 14.05], [1.11, 8.95, 14.42], [6.19, 6.28, 14.42], [3.96, 1.2, 14.42], [9.04, 3.87, 14.42], [2.54, 2.54, 15.39], [2.54, 7.61, 15.39], [7.61, 7.61, 15.39], [7.61, 2.54, 15.39], [0.0, 5.42, 15.39], [5.08, 9.81, 15.39], [5.08, 4.73, 15.39], [0.0, 0.34, 15.39], [3.96, 6.28, 16.36], [9.04, 8.95, 16.36], [1.11, 3.87, 16.36], [6.19, 1.2, 16.36], [8.58, 6.19, 16.73], [6.64, 3.96, 16.73], [1.57, 1.11, 16.73], [3.51, 9.04, 16.73], [8.95, 1.57, 16.82], [1.2, 6.64, 16.82], [3.87, 3.51, 16.82], [6.28, 8.58, 16.82], [7.61, 0.0, 17.59], [2.54, 5.08, 17.59], [4.73, 7.61, 17.93], [5.42, 2.54, 17.93], [0.34, 2.54, 17.93], [9.81, 7.61, 17.93], [2.54, 0.0, 18.27], [7.61, 5.08, 18.27], [1.2, 8.58, 19.04], [8.95, 3.51, 19.04], [6.28, 6.64, 19.04], [3.87, 1.57, 19.04], [1.57, 3.96, 19.13], [3.51, 6.19, 19.13], [8.58, 9.04, 19.13], [6.64, 1.11, 19.13], [6.19, 3.87, 19.5], [1.11, 1.2, 19.5], [9.04, 6.28, 19.5], [3.96, 8.95, 19.5], [7.61, 7.61, 20.47], [7.61, 2.54, 20.47], [2.54, 2.54, 20.47], [2.54, 7.61, 20.47], [5.08, 0.34, 20.47], [0.0, 4.73, 20.47], [0.0, 9.81, 20.47], [5.08, 5.42, 20.47], [9.04, 1.2, 21.44], [3.96, 3.87, 21.44], [6.19, 8.95, 21.44], [1.11, 6.28, 21.44], [3.51, 1.11, 21.8], [1.57, 9.04, 21.8], [6.64, 6.19, 21.8], [8.58, 3.96, 21.8], [3.87, 6.64, 21.89], [6.28, 1.57, 21.89], [8.95, 8.58, 21.89], [1.2, 3.51, 21.89], [2.56, 5.06, 22.62], [7.6, 0.02, 22.63], [9.81, 2.52, 22.97], [0.35, 7.62, 22.97], [5.39, 7.63, 22.96], [4.73, 2.55, 22.98], [7.59, 5.06, 23.33], [2.53, 10.15, 23.31], [6.27, 3.52, 24.09], [3.86, 8.59, 24.08], [1.2, 1.53, 24.03], [8.97, 6.65, 24.3], [6.61, 9.1, 24.21], [8.56, 1.1, 24.23], [3.49, 3.97, 24.22], [1.63, 6.22, 24.16], [1.06, 8.91, 24.57], [6.19, 6.32, 24.59], [3.99, 1.21, 24.54], [9.04, 3.88, 24.55], [2.54, 2.45, 25.51], [2.54, 7.64, 25.52], [7.57, 7.72, 25.47], [7.59, 2.55, 25.54], [0.14, 5.34, 25.37], [5.02, 9.84, 25.54], [5.08, 4.75, 25.53], [10.14, 0.31, 25.5], [3.89, 6.26, 26.63], [9.04, 8.8, 26.71], [1.12, 3.88, 26.46], [6.19, 1.15, 26.64], [6.68, 4.01, 26.83], [1.49, 1.06, 26.75], [3.54, 9.0, 26.82], [8.87, 1.52, 26.98], [1.05, 6.61, 26.92], [3.91, 3.46, 26.9], [6.28, 8.49, 26.97], [7.56, 10.09, 27.79], [2.53, 4.95, 27.72], [5.52, 2.75, 28.01], [0.38, 2.37, 27.92], [1.95, 3.26, 28.89], [8.17, 0.69, 49.17], [7.08, 7.6, 49.26], [7.13, 7.68, 46.24], [8.12, 0.51, 46.19], [8.14, 0.58, 42.95], [7.13, 7.69, 42.95], [7.13, 7.69, 39.78], [8.14, 0.58, 39.78], [8.14, 0.58, 36.62], [7.13, 7.69, 36.62], [7.22, 7.63, 33.21], [8.08, 0.48, 33.32], [8.49, 0.77, 30.45], [7.52, 7.37, 30.25], [0.05, 6.78, 49.17], [9.11, 3.54, 49.26], [9.16, 3.62, 46.24], [10.15, 6.6, 46.19], [0.02, 6.67, 42.95], [9.16, 3.63, 42.95], [9.16, 3.63, 39.78], [0.02, 6.67, 39.78], [0.02, 6.67, 36.62], [9.16, 3.63, 36.62], [9.21, 3.72, 33.46], [0.01, 6.61, 33.53], [0.05, 7.84, 28.3], [9.02, 3.55, 30.26], [4.11, 8.81, 49.17], [3.02, 5.57, 49.26], [3.07, 5.65, 46.24], [4.06, 8.63, 46.19], [4.08, 8.7, 42.95], [3.07, 5.66, 42.95], [3.07, 5.66, 39.78], [4.08, 8.7, 39.78], [4.08, 8.7, 36.62], [3.07, 5.66, 36.62], [3.05, 5.81, 33.53], [4.04, 8.67, 33.48], [4.59, 7.82, 28.12], [3.16, 5.76, 30.44], [6.14, 4.75, 49.17], [5.05, 1.51, 49.26], [5.1, 1.59, 46.24], [6.09, 4.57, 46.19], [6.11, 4.64, 42.95], [5.1, 1.6, 42.95], [5.1, 1.6, 39.78], [6.11, 4.64, 39.78], [6.11, 4.64, 36.62], [5.1, 1.6, 36.62], [5.17, 1.57, 33.47], [6.07, 4.55, 33.28], [6.23, 4.83, 30.29], [4.95, 1.15, 30.2], [2.08, 2.72, 49.17], [0.99, 9.63, 49.26], [1.04, 9.71, 46.24], [2.03, 2.54, 46.19], [2.05, 2.61, 42.95], [1.04, 9.72, 42.95], [1.04, 9.72, 39.78], [2.05, 2.61, 39.78], [2.05, 2.61, 36.62], [1.04, 9.72, 36.62], [1.17, 9.7, 33.38], [1.99, 2.57, 33.67], [2.58, 2.82, 30.74], [1.15, 0.1, 30.29]], "relaxed_positions_A": [[9.06, 6.18, 6.74], [4.91, 7.55, 8.27], [9.81, 7.58, 7.95], [2.46, 0.05, 8.48], [8.01, 5.12, 8.16], [1.59, 8.31, 8.4], [9.25, 3.57, 8.96], [6.76, 7.0, 8.5], [3.76, 1.6, 8.85], [3.71, 6.11, 9.05], [8.89, 9.05, 9.04], [6.85, 0.97, 9.04], [6.5, 4.15, 9.23], [1.1, 1.17, 9.49], [9.12, 6.37, 9.62], [4.01, 9.01, 9.35], [7.69, 7.78, 10.35], [7.72, 2.53, 10.07], [2.57, 2.4, 10.41], [2.56, 7.49, 10.3], [5.23, 0.53, 10.18], [10.04, 4.73, 10.49], [10.08, 9.92, 10.47], [5.19, 5.23, 10.38], [9.01, 1.28, 11.36], [3.97, 3.8, 11.29], [6.16, 8.99, 11.26], [1.17, 6.22, 11.3], [3.58, 1.02, 11.66], [1.59, 8.98, 11.55], [6.66, 6.25, 11.6], [8.54, 3.94, 11.73], [3.91, 6.59, 11.75], [6.3, 1.67, 11.73], [8.94, 8.68, 11.88], [1.24, 3.5, 11.66], [2.58, 5.07, 12.54], [7.54, 0.09, 12.53], [9.78, 2.54, 12.88], [0.34, 7.61, 12.87], [5.43, 7.64, 12.83], [4.77, 2.49, 12.88], [7.59, 5.09, 13.2], [2.55, 10.12, 13.19], [6.28, 3.51, 13.96], [3.87, 8.58, 13.96], [1.2, 1.57, 13.96], [8.95, 6.64, 13.96], [6.64, 9.04, 14.05], [8.58, 1.11, 14.05], [3.51, 3.96, 14.05], [1.57, 6.19, 14.05], [1.11, 8.95, 14.42], [6.19, 6.28, 14.42], [3.96, 1.2, 14.42], [9.04, 3.87, 14.42], [2.54, 2.54, 15.39], [2.54, 7.61, 15.39], [7.61, 7.61, 15.39], [7.61, 2.54, 15.39], [0.0, 5.42, 15.39], [5.08, 9.81, 15.39], [5.08, 4.73, 15.39], [0.0, 0.34, 15.39], [3.96, 6.28, 16.36], [9.04, 8.95, 16.36], [1.11, 3.87, 16.36], [6.19, 1.2, 16.36], [8.58, 6.19, 16.73], [6.64, 3.96, 16.73], [1.57, 1.11, 16.73], [3.51, 9.04, 16.73], [8.95, 1.57, 16.82], [1.2, 6.64, 16.82], [3.87, 3.51, 16.82], [6.28, 8.58, 16.82], [7.61, 0.0, 17.59], [2.54, 5.08, 17.59], [4.73, 7.61, 17.93], [5.42, 2.54, 17.93], [0.34, 2.54, 17.93], [9.81, 7.61, 17.93], [2.54, 0.0, 18.27], [7.61, 5.08, 18.27], [1.2, 8.58, 19.04], [8.95, 3.51, 19.04], [6.28, 6.64, 19.04], [3.87, 1.57, 19.04], [1.57, 3.96, 19.13], [3.51, 6.19, 19.13], [8.58, 9.04, 19.13], [6.64, 1.11, 19.13], [6.19, 3.87, 19.5], [1.11, 1.2, 19.5], [9.04, 6.28, 19.5], [3.96, 8.95, 19.5], [7.61, 7.61, 20.47], [7.61, 2.54, 20.47], [2.54, 2.54, 20.47], [2.54, 7.61, 20.47], [5.08, 0.34, 20.47], [0.0, 4.73, 20.47], [0.0, 9.81, 20.47], [5.08, 5.42, 20.47], [9.04, 1.2, 21.44], [3.96, 3.87, 21.44], [6.19, 8.95, 21.44], [1.11, 6.28, 21.44], [3.51, 1.11, 21.8], [1.57, 9.04, 21.8], [6.64, 6.19, 21.8], [8.58, 3.96, 21.8], [3.87, 6.64, 21.89], [6.28, 1.57, 21.89], [8.95, 8.58, 21.89], [1.2, 3.51, 21.89], [2.56, 5.06, 22.64], [7.61, 0.02, 22.64], [9.81, 2.52, 22.98], [0.35, 7.62, 22.99], [5.4, 7.63, 22.98], [4.73, 2.55, 23.0], [7.6, 5.07, 23.34], [2.54, 10.15, 23.32], [6.28, 3.52, 24.1], [3.86, 8.59, 24.09], [1.21, 1.54, 24.04], [8.97, 6.64, 24.28], [6.62, 9.09, 24.2], [8.57, 1.11, 24.21], [3.5, 3.97, 24.21], [1.63, 6.22, 24.17], [1.07, 8.92, 24.56], [6.19, 6.31, 24.59], [3.99, 1.2, 24.54], [9.05, 3.89, 24.55], [2.55, 2.46, 25.54], [2.54, 7.65, 25.55], [7.58, 7.72, 25.47], [7.6, 2.56, 25.55], [0.15, 5.34, 25.4], [5.03, 9.84, 25.56], [5.08, 4.75, 25.55], [10.15, 0.31, 25.51], [3.9, 6.25, 26.64], [9.05, 8.82, 26.68], [1.13, 3.87, 26.48], [6.2, 1.16, 26.62], [6.68, 4.01, 26.85], [1.52, 1.05, 26.75], [3.54, 9.0, 26.84], [8.91, 1.56, 26.93], [1.05, 6.62, 26.94], [3.92, 3.46, 26.9], [6.28, 8.5, 26.95], [7.59, 10.12, 27.81], [2.53, 4.95, 27.75], [5.52, 2.71, 28.01], [0.4, 2.32, 27.97], [1.98, 3.23, 28.89], [8.13, 0.63, 49.23], [7.04, 7.54, 49.31], [7.09, 7.62, 46.3], [8.08, 0.45, 46.24], [8.1, 0.52, 43.01], [7.09, 7.62, 43.01], [7.09, 7.62, 39.84], [8.1, 0.52, 39.84], [8.1, 0.52, 36.67], [7.09, 7.62, 36.67], [7.22, 7.62, 33.33], [8.09, 0.49, 33.53], [8.39, 0.67, 30.52], [7.48, 7.46, 30.38], [0.01, 6.72, 49.23], [9.07, 3.48, 49.31], [9.12, 3.56, 46.3], [10.11, 6.54, 46.24], [-0.02, 6.61, 43.01], [9.12, 3.56, 43.01], [9.12, 3.56, 39.84], [-0.02, 6.61, 39.84], [-0.02, 6.61, 36.67], [9.12, 3.56, 36.67], [9.21, 3.7, 33.44], [0.01, 6.61, 33.54], [-0.01, 7.83, 28.31], [9.0, 3.51, 30.29], [4.07, 8.75, 49.23], [2.98, 5.51, 49.31], [3.03, 5.59, 46.3], [4.02, 8.57, 46.24], [4.04, 8.64, 43.01], [3.03, 5.59, 43.01], [3.03, 5.59, 39.84], [4.04, 8.64, 39.84], [4.04, 8.64, 36.67], [3.03, 5.59, 36.67], [3.03, 5.78, 33.58], [4.05, 8.64, 33.51], [4.62, 7.8, 28.1], [3.1, 5.78, 30.47], [6.1, 4.69, 49.23], [5.01, 1.45, 49.31], [5.06, 1.53, 46.3], [6.05, 4.51, 46.24], [6.07, 4.58, 43.01], [5.06, 1.53, 43.01], [5.06, 1.53, 39.84], [6.07, 4.58, 39.84], [6.07, 4.58, 36.67], [5.06, 1.53, 36.67], [5.18, 1.53, 33.52], [6.06, 4.54, 33.32], [6.21, 4.89, 30.32], [4.98, 1.16, 30.26], [2.04, 2.66, 49.23], [0.95, 9.57, 49.31], [1.0, 9.65, 46.3], [1.99, 2.48, 46.24], [2.01, 2.55, 43.01], [1.0, 9.65, 43.01], [1.0, 9.65, 39.84], [2.01, 2.55, 39.84], [2.01, 2.55, 36.67], [1.0, 9.65, 36.67], [1.17, 9.67, 33.4], [1.99, 2.55, 33.69], [2.56, 2.81, 30.75], [1.12, 0.07, 30.26]], "largest_force_eV_per_A": 0.06}, "notes_on_the_results": {"warnings": ["The slab of In₂O₃ carries a field. The values are less sure for that.", "Alone, the slab of In₂O₃ has states deep in its gap, as a face that isn't fully reconstructed does. Its bare levels, the dipole and the work may therefore be far from a real surface's, and so may the line-up where the crystals hardly bond.", "Over the whole zone, and with spin–orbit coupling, HSE06 leaves SnTe next to no gap, so it has no band edges to line up.", "The joined cell has rearranged, moving an atom of Sn in SnTe by 2.5 Å, and another search could end elsewhere.", "The crystals have begun to react or mix, and the values include that. These atoms have lost at least half of their shortest bonds to their own crystal, and are bonded to the other: 2 Sn of SnTe (from Te to O).", "Alone, the slab of In₂O₃ has rearranged, moving an atom of O by 2.9 Å. Its bare levels are that slab's, and the work is measured against it.", "The method joins the film to the table's slab again only where under 0.5 J/m² of work is left, so this joined cell is the search's own, and may not be the lowest. A lower one would have a higher work, and could have another line-up and dipole.", "The comparison with measurements had each search's own bare slabs and joined cell, so it doesn't test a work that is found this way."], "why_null": "Values of hse06_gap_eV, bare_ionisation_energy_eV, bare_electron_affinity_eV, valence_offset_eV, conduction_offset_eV, alignment and other_endings that aren't known to be sound are left out."}, "run_times": ["structure search with the learned potential PET-MAD and D3 (230 atoms): 1,007 s on 16 vCPUs (AMD EPYC).", "r²SCAN+rVV10 potentials and edges of a bulk crystal in our DFT code, 2 runs (2 to 40 atoms): 4 to 42 s each on 16 vCPUs (AMD EPYC, Intel Xeon).", "HSE06 band edges of a bulk crystal in our DFT code (40 atoms): 15 s on 60 vCPUs (AMD EPYC).", "HSE06 band edges of a bulk crystal in our DFT code (2 atoms): 4 s on 16 vCPUs (AMD EPYC).", "r²SCAN+rVV10 relaxation of a slab in our DFT code, 5 runs (70 to 230 atoms): 50 to 1,572 s each on 16 vCPUs (AMD EPYC, Intel Xeon).", "r²SCAN+rVV10 single point of a slab in our DFT code, 5 runs (70 to 230 atoms): 42 to 436 s each on 16 vCPUs (AMD EPYC, Intel Xeon).", "r²SCAN+rVV10 single point of the table's slab in our DFT code (160 atoms): 185 s on 16 vCPUs (Intel Xeon).", "HSE06 band edges of In₂O₃, at listed points and over the zone, in our DFT code (40 atoms): 23 s on 16 vCPUs (Intel Xeon).", "HSE06 band edges of SnTe, at listed points and over the zone, in our DFT code (2 atoms): 7 s on 16 vCPUs (AMD EPYC).", "HSE06 band edges of SnTe over the zone, without and with spin–orbit coupling, each started from r²SCAN, in our DFT code (2 atoms): 16 s on 16 vCPUs (Intel Xeon)."]}